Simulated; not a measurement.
{"formula": "Bi(CO3)F", "space_group": "P-62m", "property": "Bader charges", "method": {"name": "r²SCAN, with Bader's analysis of the density", "program": "our DFT code", "known_error": "In our tests on over 100 crystals, our DFT code's and VASP's mean charges of an element differed by 0.01 e in the median, and by about 0.3 e at most, in perchlorates, where our DFT code's match a calculation with all the electrons."}, "notes": ["A Bader charge is not an oxidation state: in a salt it's usually smaller, and in an alloy it also counts how the atoms share the space.", "Our own script averages the atoms' charges, and gives any maximum of the density on a bond between two like atoms of a non-metal or metalloid to those atoms.", "The values leave out spin–orbit coupling.", "The remaining notes are on the crystal's structure and ground state.", "With spin–orbit coupling a gap in r²SCAN is usually too narrow, so it needn't be nearer the real one than the gap without."], "structure": {"cell": {"a": 7.118, "c": 4.836}, "sites": [["Bi", "3f", 0.3235, 0, 0], ["C", "3g", 0.6077, 0, 0.5], ["O", "3g", 0.4258, 0, 0.5], ["O", "6i", 0.6931, 0, 0.2677], ["F", "1a", 0, 0, 0], ["F", "2c", "1/3", "2/3", 0]], "relaxed_in": "r²SCAN", "starting_structure": "a guess, made by putting other elements into another crystal's structure, and relaxing or resizing it with learned potentials"}, "values": {"mean_charges_e": {"Bi": 2.24, "C": 2.38, "O": -1.28, "F": -0.77}, "mean_basin_volumes_Å3": {"Bi": 15.9, "C": 3.0, "O": 13.2, "F": 12.1}}, "ground_state": {"method": "r²SCAN", "program": "our DFT code", "energy_above_hull_meV_per_atom": 13, "magnetic_order": "none"}, "notes_on_the_results": {"notes": ["The remaining notes are on the crystal's structure and ground state.", "Without spin–orbit coupling, a wide gap in r²SCAN of an oxide of Bi is typically within about 10% of the measured edge of absorption."]}, "run_times": {"this_property": ["Our DFT code, r²SCAN single point with Bader charges (18 atoms, 216 k-points): 29 s on 4 vCPUs (AMD EPYC)."]}}